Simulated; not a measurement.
{"formula": "Mg6SnO8", "space_group": "Fm-3m", "property": "phonon spectrum", "method": {"name": "harmonic phonons by finite displacements in r²SCAN", "program": "The DFT code for the forces and phonopy 4.13 for the interpolation, with our own scripts for the force constants and sums", "known_error": "In our tests of r²SCAN on insulators without moments, the highest optical frequency at Γ, without any longitudinal shift, was typically 1.3% from the measured one (91 crystals) and the entropy at 298 K 1.2% (62), with nine in ten within about 6 and 4%, but one soft polar mode was 30% too low."}, "notes": ["The force constants are from frozen waves at 6 distinct wavevectors, on a superlattice that is at least 17 Å across.", "The LO–TO splitting is from Born charges and ε∞ found by perturbation theory with r²SCAN.", "The optical frequencies at Γ are without the shift of the longitudinal modes.", "The sums over the modes are given whether or not the crystal survives to each temperature, and leave out anharmonicity and thermal expansion.", "An instability between the calculated wavevectors could be missed, as could a weak one to a uniform strain.", "The Debye temperature is that of a Debye spectrum with the same mean frequency, and can lie far from the usual one, which rests on the sound waves.", "The dispersion's lines are in the reciprocal axes of the conventional cell, and run from Γ up to the wave that doubles the primitive cell. A point with * is interpolated, which is least sure for the lowest branches, and can make a real mode imaginary. At ζ = 0 the longitudinal modes have their shift for that direction.", "The values leave out spin–orbit coupling.", "The remaining notes are on the crystal's structure and ground state.", "The gap in r²SCAN is typically 20 to 30% too narrow, by our tests."], "structure": {"cell": {"a": 8.537}, "sites": [["Mg", "24d", 0, 0.25, 0.25], ["Sn", "4a", 0, 0, 0], ["O", "8c", 0.25, 0.25, 0.25], ["O", "24e", 0.2391, 0, 0]], "relaxed_in": "r²SCAN", "starting_structure": "a guess, made by putting other elements into a known structure and scaling its cell"}, "values": {"has_imaginary_modes": false, "highest_frequency_cm-1": 694, "optical_frequencies_at_gamma_cm-1": [179, 179, 179, 195, 195, 195, 255, 255, 308, 308, 308, 310, 310, 310, 335, 335, 335, 359, 359, 359, 371, 371, 371, 398, 398, 398, 432, 432, 432, 500, 500, 510, 510, 510, 532, 546, 546, 546, 595, 595, 595, 637], "highest_longitudinal_frequency_at_gamma_cm-1": 694, "frequencies_at_zone_boundary_cm-1": {"L": [114, 114, 178, 187, 187, 193, 193, 195, 270, 285, 285, 306, 313, 313, 336, 337, 337, 348, 348, 350, 350, 350, 381, 388, 388, 391, 391, 394, 407, 407, 407, 437, 476, 501, 501, 523, 523, 556, 556, 562, 562, 565, 595, 652, 681], "X": [152, 152, 175, 175, 190, 193, 237, 244, 244, 286, 299, 299, 311, 313, 325, 330, 330, 338, 355, 355, 364, 364, 368, 368, 392, 401, 405, 405, 405, 419, 419, 425, 480, 480, 503, 503, 534, 534, 548, 565, 593, 593, 600, 635, 647]}, "dispersion_cm-1": {"(ζ, 0, 0)": {"ζ = 0": [0, 0, 0, 179, 179, 179, 195, 195, 195, 255, 255, 308, 308, 308, 310, 310, 310, 335, 335, 335, 359, 359, 364, 371, 371, 398, 398, 398, 431, 432, 432, 500, 500, 509, 510, 510, 532, 546, 546, 546, 559, 595, 595, 637, 694], "ζ = 1/2": [98, 98, 136, 185, 187, 187, 207, 207, 221, 245, 275, 316, 316, 318, 322, 327, 327, 340, 340, 353, 353, 353, 372, 383, 383, 401, 405, 405, 413, 413, 419, 467, 488, 488, 502, 505, 540, 545, 545, 555, 568, 595, 595, 641, 676], "ζ = 1": [152, 152, 175, 175, 190, 193, 237, 244, 244, 286, 299, 299, 311, 313, 325, 330, 330, 338, 355, 355, 364, 364, 368, 368, 392, 401, 405, 405, 405, 419, 419, 425, 480, 480, 503, 503, 534, 534, 548, 565, 593, 593, 600, 635, 647]}, "(ζ, ζ, 0)": {"ζ = 0": [0, 0, 0, 179, 179, 179, 195, 195, 195, 255, 255, 308, 308, 308, 310, 310, 310, 335, 335, 335, 359, 359, 364, 371, 371, 398, 398, 398, 431, 432, 432, 500, 500, 509, 510, 510, 532, 546, 546, 546, 559, 595, 595, 637, 694], "ζ = 1/2": [108, 139, 169, 184, 186, 199, 204, 208, 250, 256, 279, 301, 328, 329, 330, 336, 338, 340, 348, 351, 357, 361, 371, 378, 385, 386, 389, 405, 408, 412, 412, 448, 482, 491, 505, 517, 521, 550, 552, 564, 565, 575, 605, 646, 674], "ζ = 1": [152, 152, 175, 175, 190, 193, 237, 244, 244, 286, 299, 299, 311, 313, 325, 330, 330, 338, 355, 355, 364, 364, 368, 368, 392, 401, 405, 405, 405, 419, 419, 425, 480, 480, 503, 503, 534, 534, 548, 565, 593, 593, 600, 635, 647]}, "(ζ, ζ, ζ)": {"ζ = 0": [0, 0, 0, 179, 179, 179, 195, 195, 195, 255, 255, 308, 308, 308, 310, 310, 310, 335, 335, 335, 359, 359, 364, 371, 371, 398, 398, 398, 431, 432, 432, 500, 500, 509, 510, 510, 532, 546, 546, 546, 559, 595, 595, 637, 694], "ζ = 1/4*": [74, 74, 135, 178, 188, 188, 195, 195, 219, 260, 260, 307, 321, 321, 322, 326, 326, 343, 343, 346, 346, 360, 369, 369, 375, 391, 404, 404, 413, 422, 422, 472, 499, 500, 500, 518, 518, 542, 542, 558, 584, 586, 586, 642, 691], "ζ = 1/2": [114, 114, 178, 187, 187, 193, 193, 195, 270, 285, 285, 306, 313, 313, 336, 337, 337, 348, 348, 350, 350, 350, 381, 388, 388, 391, 391, 394, 407, 407, 407, 437, 476, 501, 501, 523, 523, 556, 556, 562, 562, 565, 595, 652, 681]}}, "density_of_states": {"bin_width_cm-1": 40, "percent_of_modes": [0, 0, 2, 3, 10, 4, 5, 6, 18, 13, 10, 2, 8, 7, 7, 1, 4, 1]}, "mean_frequency_cm-1": 381, "mean_frequency_by_element_cm-1": {"Mg": 320, "Sn": 239, "O": 444}, "debye_temperature_of_the_mean_frequency_K": 731, "widest_gap_cm-1": 30, "branch_groups": [{"branches": 43, "range_cm-1": [0, 605], "kinetic_energy_percent": {"O": 52, "Mg": 41}}, {"branches": 2, "range_cm-1": [635, 694], "kinetic_energy_percent": {"O": 82, "Mg": 14}}], "zero_point_energy_meV_per_atom": 70.8, "vibrational_free_energy_meV_per_atom": {"50 K": 71, "100 K": 70, "200 K": 65, "298 K": 53, "600 K": -20, "1000 K": -173}, "vibrational_entropy_J_per_K_mol_atoms": {"50 K": 0.3, "100 K": 2.1, "200 K": 8.7, "298 K": 15.3, "600 K": 30.2, "1000 K": 42.3}, "isochoric_heat_capacity_J_per_K_mol_atoms": {"50 K": 1.0, "100 K": 5.2, "200 K": 14.1, "298 K": 18.7, "600 K": 23.1, "1000 K": 24.3}, "isochoric_specific_heat_at_298_K_J_per_g_K": 0.715, "mean_on_site_force_constant_N_per_m": {"Mg": 164, "Sn": 575, "O": 200}, "rms_displacement_along_one_axis_at_298_K_Å": {"Mg": 0.071, "Sn": 0.051, "O": 0.067}, "rms_displacement_along_one_axis_at_0_K_Å": {"Mg": 0.05, "Sn": 0.029, "O": 0.052}}, "ground_state": {"method": "r²SCAN", "program": "dft", "energy_above_hull_meV_per_atom": 64, "magnetic_order": "none"}, "notes_on_the_results": {"notes": ["The zone's boundary is listed only where a wave doubles the cell. The softest mode there has 49% of its kinetic energy on Sn, 27% on Mg and 23% on O, and moves the atoms mostly across the wavevector."]}, "run_times": {"this_property": ["r²SCAN single point, 7 runs (15 atoms, 4×4×4 k-mesh): 7 to 16 s each on 4 vCPUs (AMD EPYC), summing to 94 s.", "r²SCAN single point, 27 runs: from 10 s (30 atoms, 32 k-points) to 32 s (60 atoms, 16 k-points) on 16 vCPUs, summing to 7.8 min.", "r²SCAN DFPT permittivity and Born charges with their ground state (15 atoms, 4×4×4 k-mesh, further k-points of its own for the field's response): 15 s on 4 vCPUs (AMD EPYC).", "phonopy, phonon spectrum and thermal properties from given force constants (15 atoms): 7 s on 4 vCPUs (Intel Xeon).", "phonopy, phonon density of states from given force constants (15 atoms): 4 s on 4 vCPUs (Intel Xeon).", "phonopy, phonon dispersion from given force constants (15 atoms): 2 s on 4 vCPUs (Intel Xeon).", "Together these used 2.2 vCPU-hours."]}}